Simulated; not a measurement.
{"formula": "Sc2PtAu", "space_group": "Pmc2_1", "property": "Bader charges", "method": {"name": "r²SCAN, with Bader's analysis of the density", "program": "our DFT code", "known_error": "In our tests on over 100 crystals, our DFT code's and VASP's mean charges of an element differed by 0.01 e in the median, and by about 0.3 e at most, in perchlorates, where our DFT code's match a calculation with all the electrons."}, "notes": ["A Bader charge is not an oxidation state: in a salt it's usually smaller, and in an alloy it also counts how the atoms share the space.", "Our own script averages the atoms' charges, and gives any maximum of the density on a bond between two like atoms of a non-metal or metalloid to those atoms.", "Electrons between the atoms, as in an electride, count as an atom's unless the density has a maximum there.", "The values leave out spin–orbit coupling."], "values": {"mean_charges_e": {"Sc": 1.65, "Pt": -1.79, "Au": -1.51}, "mean_basin_volumes_Å3": {"Sc": 11.0, "Pt": 28.0, "Au": 27.1}}, "structure": {"cell": {"a": 4.477, "b": 5.318, "c": 6.48}, "sites": [["Sc", "2a", 0, 0.1148, 0], ["Sc", "2b", 0.5, 0.4079, 0.3655], ["Pt", "2a", 0, 0.4068, 0.6402], ["Au", "2b", 0.5, 0.0844, 0.719]], "relaxed_in": "r²SCAN", "starting_structure": "a guess, made by putting other elements into another crystal's structure, and relaxing or resizing it with learned potentials"}, "ground_state": {"method": "r²SCAN", "program": "our DFT code", "energy_above_hull_meV_per_atom": 8, "magnetic_order": "none"}, "run_times": {"this_property": ["Our DFT code, r²SCAN single point with Bader charges (8 atoms, 560 k-points): 37 s on 4 vCPUs (AMD EPYC)."]}}